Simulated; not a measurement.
{"formula": "La2Ti4O11", "space_group": "C2/c", "property": "Bader charges", "method": {"name": "r²SCAN, with Bader's analysis of the density", "program": "our DFT code", "known_error": "In our tests on over 100 crystals, our DFT code's and VASP's mean charges of an element differed by 0.01 e in the median, and by about 0.3 e at most, in perchlorates, where our DFT code's match a calculation with all the electrons."}, "notes": ["Sites are numbered by element in the order of the structure's list, and are given only where an element's atoms differ by 0.05 e or more.", "A Bader charge is not an oxidation state: in a salt it's usually smaller, and in an alloy it also counts how the atoms share the space.", "Our own script averages the atoms' charges, and gives any maximum of the density on a bond between two like atoms of a non-metal or metalloid to those atoms.", "The remaining notes are on the crystal's structure and ground state.", "In a wide-gap oxide of Ti, V, Nb, Ta, Mo or W, the gap in r²SCAN is typically 0 to 15% below the measured edge of absorption, by our tests."], "values": {"mean_charges_e": {"La": 2.25, "Ti": 2.3, "O": -1.25}, "charges_of_unlike_sites_e": {"Ti1": 2.34, "Ti2": 2.27, "O1": -1.32, "O2": -1.28, "O3": -1.2, "O4": -1.26, "O5": -1.27, "O6": -1.19}, "mean_basin_volumes_Å3": {"La": 18.1, "Ti": 7.1, "O": 13.7}}, "structure": {"cell": {"a": 13.886, "b": 5.088, "c": 12.91, "beta": 109.36}, "sites": [["La", "8f", 0.1979, 0.0058, 0.0965], ["Ti", "8f", 0.0299, 0.4535, 0.9029], ["Ti", "8f", 0.1071, 0.0488, 0.3114], ["O", "4e", 0, 0.3391, 0.25], ["O", "8f", 0.0428, 0.1478, 0.6696], ["O", "8f", 0.0673, 0.3546, 0.0556], ["O", "8f", 0.1352, 0.2721, 0.438], ["O", "8f", 0.155, 0.2368, 0.9042], ["O", "8f", 0.2161, 0.1476, 0.2808]], "relaxed_in": "r²SCAN", "starting_structure": "a guess, made by putting other elements into another crystal's structure, and relaxing or resizing it with learned potentials"}, "ground_state": {"method": "r²SCAN", "program": "our DFT code", "energy_above_hull_meV_per_atom": 0, "magnetic_order": "none"}, "run_times": {"this_property": ["Our DFT code, r²SCAN single point with Bader charges (34 atoms, 120 k-points): 28 s on 16 vCPUs (AMD EPYC)."]}}